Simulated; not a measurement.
{"formula": "Ca10(O2)(PO4)6", "space_group": "P-3", "property": "effective masses", "method": {"name": "r²SCAN without spin–orbit coupling or phonons, as the bare bands' conductivity masses, averaged over each edge's carriers at 300 K", "program": "The DFT code and BoltzTraP2 26.3.1", "known_error": "We have no test on bands as narrow as its holes', whose masses depend strongly on the functional, and whose real carriers often hop as small polarons, while in our tests the electrons' masses of 12 semiconductors were 8% off HSE06's."}, "notes": ["A carrier's mass is the harmonic mean over directions.", "The distance to the next band is the least at one k-point, among the states within 0.1 eV of the edge.", "A density-of-states mass gives the effective density of states at 300 K, and can lie under the conductivity mass where a band isn't parabolic.", "Values are capped at 50 mₑ. A heavier mass is only rough, and the interpolation's noise can make it far too light.", "The remaining notes are on the crystal's structure and ground state.", "The gap in r²SCAN is typically 20 to 30% too narrow, by our tests."], "values": {"electron_mass_mₑ": 2.0, "electron_masses_by_direction_mₑ": {"in the ab plane": 7.7, "along c": 0.79}, "electron_density_of_states_mass_mₑ": 2.5, "effective_density_of_conduction_states_at_300_K_per_cm3": 1e+20, "conduction_bottom_at": "A", "distance_to_the_next_conduction_band_eV": 2.19, "hole_mass_mₑ": "over 50", "hole_masses_by_direction_mₑ": {"in the ab plane": "over 50", "along c": "over 50"}, "hole_density_of_states_mass_mₑ": 25, "effective_density_of_valence_states_at_300_K_per_cm3": 3.2e+21, "valence_top_at": "Γ", "distance_to_the_next_valence_band_eV": 0.0}, "structure": {"cell": {"a": 9.35, "c": 6.839}, "sites": [["Ca", "2d", "1/3", "2/3", 0.0133], ["Ca", "2d", "1/3", "2/3", 0.5172], ["Ca", "6g", -0.0078, 0.2396, 0.2414], ["P", "6g", 0.0283, 0.6316, 0.2538], ["O", "2c", 0, 0, 0.1105], ["O", "6g", 0.0704, 0.7596, 0.4173], ["O", "6g", 0.0982, 0.7286, 0.0622], ["O", "6g", 0.1177, 0.5323, 0.287], ["O", "6g", 0.1596, 0.4832, 0.7569]], "relaxed_in": "r²SCAN", "starting_structure": "a guess, made by putting other elements into another crystal's structure, and relaxing or resizing it with learned potentials"}, "ground_state": {"method": "r²SCAN", "program": "dft", "energy_above_hull_meV_per_atom": 0, "magnetic_order": "none"}, "notes_on_the_results": {"notes": ["Holes, whose edge lies at Γ: 62 mₑ in the ab plane and 140 along c, with a harmonic mean of 76. Their density-of-states mass, with all bands and valleys, is 25.5 mₑ. Two bands meet at the edge, to within 5 meV."]}, "run_times": {"this_property": ["r²SCAN single point with band energies, 5 runs (42 atoms, 24 k-points): from 16 s (bands at 28 k-points) to 1.8 min (bands at 320 k-points) on 16 vCPUs (AMD EPYC), summing to 4.9 min.", "BoltzTraP2, band interpolation and Boltzmann transport (42 atoms, 3 bands, 396 irreducible k-points): 4 s on 4 vCPUs (AMD EPYC).", "Together these used 79 vCPU-minutes."]}}